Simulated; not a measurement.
{"material": "Fd-3m ZnAl₂O₄(111) on Pmc2₁ ScAlN₂(100) [wurtzite (11-20)]", "family": "junctions of semiconductors and insulators", "design": {"substrate": "ScAlN2", "film": "ZnAl2O4", "fit": 1}, "method": "One abrupt interface between two stoichiometric slabs in vacuum, at 0 K, with the film strained to the substrate. Indices are on the axes of each space group's standard setting. Each crystal was relaxed beforehand in r²SCAN+rVV10 in VASP. The learned potential PET-MAD ranked its faces and endings, and with D3 chose the arrangement, and but for magnetic metals and some other magnets set the film's thinning and inner displacements and each slab's far face, which DFT holds as they are. r²SCAN+rVV10 in our DFT code (PAW, 480 eV, dipole correction) relaxed up to 6 Å on each side of the interface, and the same atoms of each slab alone, for up to three pairs of endings. The values are those of the pair with the highest work of separation less the cost of its two cuts, which is the potential's less what the bare slabs gain in DFT. That pair's bare film is then compared, by its shape, with a table, made once beforehand, of the substrates that this library's calculations relaxed for the same cut of its face. Here the most like of them lies clearly above the lowest in a cell that tiles this one, of those with no more paired anions. So the film is also started from that lowest slab, strained to fit, and relaxed and run in the same way as the search's. It ends 0.36 J/m² lower, so the work of separation, the film's bare levels and the dipole are that film's. The field that carries the film's band edges to the interface in the joined cell is still fitted with the search's own film. Band edges are those of the unstrained bulk crystals in HSE06, plus any spin–orbit shift, lined up by the atoms' potentials in each slab's middle, and followed to the interface along any field there. The spin–orbit shifts of ZnAl₂O₄ are from r²SCAN in VASP.", "check_against_measurements": {"summary": "The valence offsets were compared with published measurements on 103 pairs, whatever face was measured, and the conduction offsets on 40, many of them derived from measured gaps. They were 0.91 and 0.93 eV off (root mean square). Half of the valence offsets were within 0.38 eV, but 19 missed by over 1 eV, and the worst by 3.9 eV. Sorted afterwards, those with a face that is said to be made neutral by a partly filled plane, or with a warning of a field, did no better than predicting no change, and those with a gap of over 6 eV were about 1.2 eV off. The work and the dipole are unchecked. About a fifth of the library was added after this comparison: most of its magnets, ordered alloys and semimetals, every crystal of over 24 atoms, and those with Pr, Nd or a noble gas.", "properties": {"valence offset": {"bar": "missed, with a mean error in a change of 0.92 eV, against a bar of 0.35 and 1.76 for predicting no change", "least_change_taken_as_resolved": "0.95 eV"}, "conduction offset": {"bar": "missed, with a mean error in a change of 0.70 eV, against a bar of 0.35 and 1.42 for predicting no change", "least_change_taken_as_resolved": "0.95 eV"}}}, "known_limit": "Our DFT code often warns that a k-mesh, which is shifted off Γ, lacks the crystal's symmetry. For 107 bulk crystals with that warning, the HSE06 gaps were within 0.1 eV of VASP's. Its effect on the slabs is untested.", "warnings": ["Under this face, ScAlN₂'s ordered cell has planes with unlike shares of Sc and Al, where a random alloy's are alike. So its bare levels and the values belong to this ordering and ending, and needn't be the alloy's.", "ScAlN₂ is a small ordered cell, which stands for a crystal whose mixed atoms are usually disordered. Its gap and band edges may differ from a random one's by a few tenths of an eV.", "Nothing tests how far the two crystals would react in time, or whether this interface could be grown. Other faces, endings or oxygen contents can give very different values."], "caution": "Some of these results are doubtful; see the notes after them.", "substrate": {"formula": "ScAlN2", "space_group": "Pmc2_1", "lattice_lengths_A": [3.322, 5.916, 4.934], "face": "(100)", "cells_in_the_ending": 1, "outer_planes_before_relaxing": "Sc₂N₂, Al₂N₂ at 1.7 Å", "on_the_relaxed_bare_face": "each element's outermost atom lies at a depth of 0.0 Å for Sc, 0.1 Å for N and 1.7 Å for Al", "hse06_gap_eV": 4.21, "r2scan_rvv10_gap_without_spin_orbit_coupling_eV": 3.37, "spin_orbit_coupling_included": false, "bare_ionisation_energy_eV": 3.93, "bare_electron_affinity_eV": -0.28}, "film": {"formula": "ZnAl2O4", "space_group": "Fd-3m", "lattice_lengths_A": [8.061, 8.061, 8.061], "face": "(111)", "cells_in_the_ending": 2, "outer_planes_before_relaxing": "Al, Zn₂ at 0.6 Å, O₈ at 1.3 Å, Al₆ at 2.3 Å", "on_the_relaxed_bare_face": "each element's outermost atom lies at a depth of 0.0 Å for O, 1.1 Å for Zn and 1.3 Å for Al", "note": "The lattice lengths are the unstrained crystal's, and the bare levels the strained film's.", "hse06_gap_eV": 6.04, "r2scan_rvv10_gap_without_spin_orbit_coupling_eV": 4.76, "spin_orbit_coupling_included": true, "bare_ionisation_energy_eV": 8.58, "bare_electron_affinity_eV": 2.54}, "fit": "2 cells of ZnAl₂O₄(111) on 2 of ScAlN₂(100), with [1-10] along [010], in 58.4 Å² and 208 atoms; the film is strained by +3.8% and −0.1% in the plane and −0.9% along its normal", "values": {"valence_offset_eV": -2.44, "conduction_offset_eV": -0.61, "work_of_separation_J_per_m2": 2.57, "shortest_distance_across_A": 1.75, "interface_dipole_eV": 2.22, "alignment": "staggered (type II), with the lower conduction edge in ZnAl₂O₄ and the higher valence edge in ScAlN₂"}, "standard_errors": {"valence_offset_eV": 0.09, "conduction_offset_eV": 0.09, "interface_dipole_eV": 0.09}, "definitions": {"valence_offset_eV": "The film's valence edge less the substrate's.", "conduction_offset_eV": "The film's conduction edge less the substrate's.", "work_of_separation_J_per_m2": "The energy to part the interface into two relaxed slabs, with the film still strained.", "shortest_distance_across_A": "The shortest distance between an atom of the substrate and one of the film.", "interface_dipole_eV": "How far joining raises the film's levels against the substrate's, from where a common vacuum level puts them.", "standard_errors": "Rough allowances for tied endings, a field in a slab, charge in r²SCAN's bands or a semimetal's gap on the k-mesh. They aren't statistical, and leave out the method's own error."}, "search": ["the learned potential PET-MAD, with D3's dispersion, relaxed 32 placings of 2 pairs of endings, and has a work of separation of 2.95 J/m² for this one, against its own bare slabs", "ScAlN₂ ends, before relaxing and in one cell of its face, in Sc₂N₂, Al₂N₂ at 1.7 Å", "ZnAl₂O₄(111) is made neutral by a partly filled outer plane, and ends, before relaxing and in 2 cells of its face, in Al, Zn₂ at 0.6 Å, O₈ at 1.3 Å, Al₆ at 2.3 Å", "ScAlN₂'s indices are on its ordered cell's axes, and its (100) is the (11-20) face of its parent wurtzite"], "other_endings": ["with ScAlN₂ ending in Al₂N₂, Sc₂N₂ at 1.7 Å, the search's own cells rank 0.77 J/m² behind in the same DFT, and that pair was taken no further"], "bonding": "shortest distance across 1.75 Å (Al–N, the film's atom first); contacts within 1.17 times their covalent radii and 0.7 Å of both atoms' shortest: Al–N 1.7 per nm² at 1.75 Å, Zn–N 3.4 per nm² at 1.90–1.92 Å, O–Sc 10.3 per nm² at 2.26–2.62 Å", "structure": {"cell_A": [[0.0, 5.916, 0.0], [-9.868, 0.0, 0.0], [0.0, 0.0, 51.2]], "symbols": "Al Al N N Sc Sc N N Al Al N N Sc Sc N N Al Al N N Sc Sc N N Al Al N N Sc Sc N N Al Al N N Sc Sc N N Al Al N N Sc Sc N N Al Al N N Sc Sc N N Al Al N N Sc Sc N N Al Al N N Sc Sc N N Al Al N N Sc Sc N N Al Al N N Sc Sc N N Al Al N N Sc Sc N N Al Zn Zn O O O O O O O O Al Al Al Al Al Al O O O O O O O O Zn Zn Al Al Zn Zn O O O O O O O O Al Al Al Al Al Al O O O O O O O O Zn Zn Al Al Zn Zn O O O O O O O O Al Al Al Al Al Al O O O O O O O O Zn Zn Al Al Zn Zn O O O O O O O O Al Al Al Al Al Al O O O O O O O O Zn Zn Al", "substrate_atoms": 96, "positions_from_the_learned_potential_A": [[-2.3, 3.69, 7.2], [-4.77, 2.23, 7.2], [-0.55, 3.84, 6.89], [-3.02, 2.08, 6.89], [-0.01, 4.91, 8.51], [-2.48, 1.0, 8.51], [-2.8, 4.82, 8.59], [-0.34, 1.1, 8.59], [-2.38, 3.89, 10.25], [-4.85, 2.03, 10.25], [-0.5, 3.8, 10.19], [-2.96, 2.11, 10.2], [-0.0, 4.88, 11.87], [-2.47, 1.04, 11.87], [-2.77, 4.83, 11.87], [-0.31, 1.09, 11.87], [-2.38, 3.9, 13.53], [-4.84, 2.01, 13.53], [-0.5, 3.78, 13.53], [-2.96, 2.13, 13.53], [-0.0, 4.88, 15.2], [-2.47, 1.04, 15.2], [-2.77, 4.83, 15.2], [-0.31, 1.09, 15.2], [-2.38, 3.9, 16.86], [-4.84, 2.01, 16.86], [-0.5, 3.78, 16.86], [-2.96, 2.13, 16.86], [-0.0, 4.88, 18.52], [-2.47, 1.04, 18.52], [-2.77, 4.83, 18.52], [-0.31, 1.09, 18.52], [-2.38, 3.9, 20.18], [-4.84, 2.01, 20.18], [-0.5, 3.78, 20.18], [-2.96, 2.13, 20.18], [-9.83, 4.87, 21.88], [-2.48, 1.0, 21.82], [-2.84, 4.83, 21.76], [-0.32, 1.07, 21.78], [-2.38, 3.92, 23.35], [-4.85, 1.99, 23.39], [-0.52, 3.81, 23.55], [-2.97, 2.15, 23.46], [-0.47, 4.81, 25.45], [-2.71, 1.05, 25.16], [-2.68, 4.99, 24.84], [-0.39, 1.0, 24.91], [-7.23, 3.69, 7.2], [-9.7, 2.23, 7.2], [-5.48, 3.84, 6.89], [-7.95, 2.08, 6.89], [-4.95, 4.91, 8.51], [-7.41, 1.0, 8.51], [-7.74, 4.82, 8.59], [-5.27, 1.1, 8.59], [-7.31, 3.89, 10.25], [-9.78, 2.03, 10.25], [-5.43, 3.8, 10.19], [-7.9, 2.11, 10.2], [-4.94, 4.88, 11.87], [-7.4, 1.04, 11.87], [-7.71, 4.83, 11.87], [-5.24, 1.09, 11.87], [-7.31, 3.9, 13.53], [-9.78, 2.01, 13.53], [-5.43, 3.78, 13.53], [-7.9, 2.13, 13.53], [-4.94, 4.88, 15.2], [-7.4, 1.04, 15.2], [-7.71, 4.83, 15.2], [-5.24, 1.09, 15.2], [-7.31, 3.9, 16.86], [-9.78, 2.01, 16.86], [-5.43, 3.78, 16.86], [-7.9, 2.13, 16.86], [-4.94, 4.88, 18.52], [-7.4, 1.04, 18.52], [-7.71, 4.83, 18.52], [-5.24, 1.09, 18.52], [-7.31, 3.9, 20.18], [-9.78, 2.01, 20.18], [-5.43, 3.78, 20.18], [-7.9, 2.13, 20.18], [-5.01, 4.86, 21.9], [-7.42, 1.04, 21.87], [-7.66, 4.82, 21.84], [-5.27, 1.08, 21.78], [-7.36, 3.91, 23.54], [-9.86, 2.05, 23.38], [-5.46, 3.75, 23.67], [-7.96, 2.11, 23.57], [-4.62, 4.75, 25.31], [-8.1, 0.99, 25.27], [-8.03, 4.94, 24.95], [-5.03, 0.86, 24.87], [-3.95, 4.71, 44.31], [-7.4, 4.71, 43.7], [-2.24, 1.75, 43.68], [-8.07, 0.41, 43.33], [-5.45, 4.71, 43.49], [-8.08, 3.09, 43.33], [-3.22, 3.36, 43.55], [-0.52, 1.75, 43.24], [-3.22, 0.14, 43.56], [-0.65, 4.71, 43.23], [-5.53, 1.75, 43.23], [-4.79, 0.36, 42.27], [-2.14, 4.71, 42.21], [-4.79, 3.15, 42.27], [-9.64, 3.22, 42.4], [-7.24, 1.75, 42.45], [-9.64, 0.28, 42.4], [-3.9, 4.71, 41.46], [-8.83, 1.75, 41.34], [-6.24, 3.07, 41.15], [-9.01, 4.71, 41.21], [-6.24, 0.44, 41.15], [-1.36, 0.09, 41.15], [-4.01, 1.75, 41.23], [-1.36, 3.42, 41.15], [-7.19, 4.71, 40.59], [-2.14, 1.75, 40.56], [-0.54, 4.71, 39.99], [-5.54, 1.75, 39.98], [-3.87, 4.71, 39.42], [-8.81, 1.75, 39.43], [-4.74, 0.46, 38.76], [-2.02, 4.72, 38.75], [-4.75, 3.04, 38.76], [-9.67, 3.42, 38.76], [-6.96, 1.76, 38.75], [-9.68, 0.08, 38.76], [-7.11, 4.71, 38.63], [-2.17, 1.76, 38.63], [-1.37, 0.27, 37.67], [-8.77, 4.71, 37.67], [-1.37, 3.23, 37.67], [-6.3, 3.23, 37.67], [-3.83, 1.75, 37.67], [-6.3, 0.28, 37.67], [-0.56, 4.71, 36.71], [-5.5, 1.75, 36.71], [-2.93, 3.05, 36.58], [-5.65, 4.71, 36.6], [-2.92, 0.47, 36.58], [-7.86, 0.09, 36.58], [-0.71, 1.75, 36.6], [-7.86, 3.42, 36.58], [-3.8, 4.71, 35.97], [-8.73, 1.76, 35.97], [-7.12, 4.71, 35.36], [-2.19, 1.75, 35.36], [-0.58, 4.71, 34.76], [-5.51, 1.75, 34.76], [-1.45, 0.46, 34.15], [-8.6, 4.72, 34.13], [-1.46, 3.04, 34.15], [-6.39, 3.42, 34.15], [-3.67, 1.76, 34.13], [-6.39, 0.08, 34.15], [-3.82, 4.71, 34.02], [-8.75, 1.76, 34.02], [-7.95, 0.27, 33.06], [-5.48, 4.71, 33.06], [-7.95, 3.23, 33.06], [-3.01, 3.23, 33.06], [-0.55, 1.75, 33.06], [-3.01, 0.28, 33.06], [-7.14, 4.71, 32.1], [-2.21, 1.75, 32.1], [-9.51, 3.05, 31.97], [-2.36, 4.71, 31.98], [-9.5, 0.47, 31.97], [-4.57, 0.09, 31.97], [-7.29, 1.75, 31.98], [-4.57, 3.42, 31.97], [-0.51, 4.72, 31.42], [-5.43, 1.76, 31.37], [-3.79, 4.7, 30.75], [-8.75, 1.76, 30.78], [-7.11, 4.7, 30.15], [-2.17, 1.75, 30.12], [-8.01, 0.46, 29.61], [-5.27, 4.69, 29.52], [-7.96, 3.02, 29.56], [-3.04, 3.42, 29.51], [-0.3, 1.79, 29.5], [-3.07, 0.08, 29.55], [-0.55, 4.71, 29.49], [-5.42, 1.78, 29.37], [-4.57, 0.24, 28.5], [-2.13, 4.74, 28.33], [-4.54, 3.24, 28.43], [-9.53, 3.34, 28.54], [-7.12, 1.68, 28.53], [-9.56, 0.21, 28.53], [-3.86, 4.72, 27.44], [-8.63, 1.72, 27.4], [-6.06, 3.07, 27.16], [-8.78, 4.74, 27.65], [-6.22, 0.42, 27.41], [-1.22, 0.16, 27.43], [-3.86, 1.71, 27.36], [-1.13, 3.48, 27.31], [-7.24, 4.51, 26.63], [-0.67, 1.84, 26.59], [-5.34, 1.62, 26.41]], "relaxed_positions_A": [[-2.3, 3.69, 7.2], [-4.77, 2.23, 7.2], [-0.55, 3.84, 6.89], [-3.02, 2.08, 6.89], [-0.01, 4.91, 8.51], [-2.48, 1.0, 8.51], [-2.8, 4.82, 8.59], [-0.34, 1.1, 8.59], [-2.38, 3.89, 10.25], [-4.85, 2.03, 10.25], [-0.5, 3.8, 10.19], [-2.96, 2.11, 10.2], [-0.0, 4.88, 11.87], [-2.47, 1.04, 11.87], [-2.77, 4.83, 11.87], [-0.31, 1.09, 11.87], [-2.38, 3.9, 13.53], [-4.84, 2.01, 13.53], [-0.5, 3.78, 13.53], [-2.96, 2.13, 13.53], [-0.0, 4.88, 15.2], [-2.47, 1.04, 15.2], [-2.77, 4.83, 15.2], [-0.31, 1.09, 15.2], [-2.38, 3.9, 16.86], [-4.84, 2.01, 16.86], [-0.5, 3.78, 16.86], [-2.96, 2.13, 16.86], [-0.0, 4.88, 18.52], [-2.47, 1.04, 18.52], [-2.77, 4.83, 18.52], [-0.31, 1.09, 18.52], [-2.38, 3.9, 20.18], [-4.84, 2.01, 20.18], [-0.5, 3.78, 20.18], [-2.96, 2.13, 20.18], [-9.84, 4.87, 21.88], [-2.49, 1.0, 21.83], [-2.84, 4.83, 21.76], [-0.32, 1.07, 21.78], [-2.37, 3.92, 23.36], [-4.85, 2.0, 23.39], [-0.52, 3.81, 23.56], [-2.97, 2.15, 23.47], [-0.45, 4.81, 25.48], [-2.7, 1.04, 25.17], [-2.7, 4.99, 24.84], [-0.39, 0.99, 24.91], [-7.23, 3.69, 7.2], [-9.7, 2.23, 7.2], [-5.48, 3.84, 6.89], [-7.95, 2.08, 6.89], [-4.95, 4.91, 8.51], [-7.41, 1.0, 8.51], [-7.74, 4.82, 8.59], [-5.27, 1.1, 8.59], [-7.31, 3.89, 10.25], [-9.78, 2.03, 10.25], [-5.43, 3.8, 10.19], [-7.9, 2.11, 10.2], [-4.94, 4.88, 11.87], [-7.4, 1.04, 11.87], [-7.71, 4.83, 11.87], [-5.24, 1.09, 11.87], [-7.31, 3.9, 13.53], [-9.78, 2.01, 13.53], [-5.43, 3.78, 13.53], [-7.9, 2.13, 13.53], [-4.94, 4.88, 15.2], [-7.4, 1.04, 15.2], [-7.71, 4.83, 15.2], [-5.24, 1.09, 15.2], [-7.31, 3.9, 16.86], [-9.78, 2.01, 16.86], [-5.43, 3.78, 16.86], [-7.9, 2.13, 16.86], [-4.94, 4.88, 18.52], [-7.4, 1.04, 18.52], [-7.71, 4.83, 18.52], [-5.24, 1.09, 18.52], [-7.31, 3.9, 20.18], [-9.78, 2.01, 20.18], [-5.43, 3.78, 20.18], [-7.9, 2.13, 20.18], [-5.01, 4.86, 21.9], [-7.43, 1.04, 21.88], [-7.68, 4.82, 21.83], [-5.28, 1.08, 21.78], [-7.37, 3.91, 23.53], [-9.86, 2.05, 23.38], [-5.46, 3.75, 23.66], [-7.96, 2.12, 23.57], [-4.63, 4.76, 25.3], [-8.1, 1.0, 25.28], [-8.02, 4.95, 24.94], [-5.04, 0.86, 24.86], [-3.96, 4.71, 44.32], [-7.4, 4.71, 43.7], [-2.25, 1.75, 43.68], [-8.08, 0.41, 43.33], [-5.46, 4.71, 43.5], [-8.08, 3.09, 43.33], [-3.23, 3.36, 43.56], [-0.53, 1.75, 43.25], [-3.23, 0.14, 43.56], [-0.66, 4.71, 43.23], [-5.54, 1.75, 43.23], [-4.8, 0.36, 42.27], [-2.15, 4.71, 42.21], [-4.8, 3.15, 42.27], [-9.65, 3.22, 42.41], [-7.25, 1.75, 42.45], [-9.65, 0.28, 42.41], [-3.91, 4.71, 41.47], [-8.84, 1.75, 41.35], [-6.25, 3.07, 41.16], [-9.02, 4.71, 41.21], [-6.25, 0.44, 41.16], [-1.37, 0.09, 41.16], [-4.01, 1.75, 41.24], [-1.37, 3.42, 41.16], [-7.2, 4.71, 40.59], [-2.15, 1.75, 40.57], [-0.55, 4.71, 39.99], [-5.55, 1.75, 39.98], [-3.88, 4.71, 39.42], [-8.82, 1.75, 39.44], [-4.75, 0.46, 38.77], [-2.03, 4.72, 38.75], [-4.76, 3.04, 38.77], [-9.68, 3.42, 38.77], [-6.97, 1.76, 38.75], [-9.69, 0.08, 38.77], [-7.12, 4.71, 38.64], [-2.18, 1.76, 38.64], [-1.38, 0.27, 37.68], [-8.78, 4.71, 37.68], [-1.38, 3.23, 37.68], [-6.31, 3.23, 37.68], [-3.84, 1.75, 37.68], [-6.31, 0.27, 37.68], [-0.57, 4.71, 36.71], [-5.51, 1.75, 36.71], [-2.94, 3.05, 36.59], [-5.65, 4.71, 36.6], [-2.93, 0.46, 36.58], [-7.87, 0.09, 36.59], [-0.72, 1.75, 36.6], [-7.86, 3.42, 36.58], [-3.81, 4.71, 35.97], [-8.74, 1.75, 35.97], [-7.13, 4.71, 35.37], [-2.2, 1.75, 35.37], [-0.59, 4.71, 34.76], [-5.52, 1.75, 34.76], [-1.46, 0.46, 34.15], [-8.61, 4.72, 34.14], [-1.47, 3.04, 34.15], [-6.39, 3.42, 34.15], [-3.68, 1.76, 34.14], [-6.4, 0.08, 34.15], [-3.83, 4.71, 34.02], [-8.76, 1.76, 34.02], [-7.95, 0.27, 33.06], [-5.49, 4.71, 33.06], [-7.96, 3.23, 33.06], [-3.02, 3.23, 33.06], [-0.55, 1.75, 33.06], [-3.02, 0.27, 33.06], [-7.15, 4.71, 32.1], [-2.22, 1.75, 32.1], [-9.52, 3.05, 31.97], [-2.36, 4.71, 31.99], [-9.51, 0.46, 31.97], [-4.58, 0.09, 31.97], [-7.3, 1.75, 31.99], [-4.58, 3.42, 31.97], [-0.52, 4.72, 31.41], [-5.44, 1.76, 31.37], [-3.8, 4.7, 30.76], [-8.76, 1.76, 30.78], [-7.12, 4.71, 30.15], [-2.18, 1.75, 30.11], [-8.01, 0.47, 29.61], [-5.27, 4.68, 29.53], [-7.97, 3.03, 29.56], [-3.05, 3.43, 29.51], [-0.31, 1.79, 29.5], [-3.08, 0.08, 29.55], [-0.55, 4.72, 29.48], [-5.43, 1.77, 29.38], [-4.59, 0.23, 28.5], [-2.14, 4.74, 28.34], [-4.54, 3.23, 28.44], [-9.54, 3.35, 28.54], [-7.12, 1.7, 28.52], [-9.57, 0.21, 28.52], [-3.88, 4.71, 27.43], [-8.64, 1.72, 27.39], [-6.1, 3.04, 27.2], [-8.81, 4.74, 27.62], [-6.22, 0.41, 27.41], [-1.24, 0.16, 27.42], [-3.87, 1.72, 27.36], [-1.14, 3.48, 27.32], [-7.23, 4.53, 26.64], [-0.67, 1.86, 26.58], [-5.35, 1.62, 26.41]], "largest_force_eV_per_A": 0.032}, "notes_on_the_results": {"warnings": ["The slab of ScAlN₂ carries a field, by which its levels are put 0.27 eV higher at the interface than in its middle. The values are less sure for that.", "The slab of ZnAl₂O₄ carries a field, by which its levels are put 0.52 eV lower at the interface than in its middle. The values are less sure for that.", "Alone, the slab of ZnAl₂O₄ has states deep in its gap, as a face that isn't fully reconstructed does. Its bare levels, the dipole and the work may therefore be far from a real surface's, and so may the line-up where the crystals hardly bond.", "The joined cell has rearranged, moving an atom of Zn in ZnAl₂O₄ by 1.5 Å, and another search could end elsewhere.", "Alone, the slab of ZnAl₂O₄ has rearranged, moving an atom of O by 3.0 Å. Its bare levels are that slab's, and the work is measured against it.", "The joined cell is the search's own, and wasn't started again from the lower bare film, so it may not be the lowest. A lower one would have a higher work, and could have another line-up and dipole.", "The comparison with measurements had each search's own bare slabs and joined cell, so it doesn't test a work that is found this way."]}, "run_times": ["structure search with the learned potential PET-MAD and D3 (208 atoms): 703 s on 16 vCPUs (AMD EPYC).", "r²SCAN+rVV10 potentials and edges of a bulk crystal in our DFT code, 2 runs (8 to 14 atoms): 4 to 7 s each on 16 vCPUs (AMD EPYC).", "HSE06 band edges of a bulk crystal in our DFT code, 2 runs (8 to 14 atoms): 5 to 9 s each on 16 vCPUs (AMD EPYC).", "r²SCAN+rVV10 relaxation of a slab in our DFT code, 5 runs (96 to 208 atoms): 58 to 806 s each on 16 vCPUs (AMD EPYC).", "r²SCAN+rVV10 single point of a slab in our DFT code, 5 runs (96 to 208 atoms): 31 to 232 s each on 16 vCPUs (AMD EPYC).", "r²SCAN+rVV10 relaxation of the film that starts from the table's slab in our DFT code (112 atoms): 179 s on 16 vCPUs (Intel Xeon).", "r²SCAN+rVV10 single point of the film that starts from the table's slab in our DFT code (112 atoms): 111 s on 16 vCPUs (Intel Xeon).", "HSE06 band edges of ScAlN₂, at listed points and over the zone, in our DFT code (8 atoms): 7 s on 16 vCPUs (Intel Xeon).", "HSE06 band edges of ZnAl₂O₄, at listed points and over the zone, in our DFT code (14 atoms): 14 s on 16 vCPUs (Intel Xeon)."]}